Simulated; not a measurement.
{"material": "F-43m ZnSe(100) on Pmc2₁ AlInN₂(100) [wurtzite (11-20)]", "family": "junctions of semiconductors and insulators", "design": {"substrate": "AlInN2", "film": "ZnSe", "fit": 1}, "method": "One abrupt interface between two stoichiometric slabs in vacuum, at 0 K, with the film strained to the substrate. Indices are on the axes of each space group's standard setting. Each crystal was relaxed beforehand in r²SCAN+rVV10 in VASP. The learned potential PET-MAD ranked its faces and endings, and with D3 chose the arrangement, and but for magnetic metals and some other magnets set the film's thinning and inner displacements and each slab's far face, which DFT holds as they are. r²SCAN+rVV10 in our DFT code (PAW, 480 eV, dipole correction) relaxed up to 6 Å on each side of the interface, and the same atoms of each slab alone, for up to three pairs of endings. The values are those of the pair with the highest work of separation less the cost of its two cuts, which is the potential's less what the bare slabs gain in DFT. Band edges are those of the unstrained bulk crystals in HSE06, plus any spin–orbit shift from r²SCAN in VASP, lined up by the atoms' potentials in each slab's middle, and followed to the interface along any field there.", "check_against_measurements": {"summary": "The valence offsets were compared with published measurements on 103 pairs, whatever face was measured, and the conduction offsets on 40, many of them derived from measured gaps. They were 0.91 and 0.93 eV off (root mean square). Half of the valence offsets were within 0.38 eV, but 19 missed by over 1 eV, and the worst by 3.9 eV. Sorted afterwards, those with a face that is said to be made neutral by a partly filled plane, or with a warning of a field, did no better than predicting no change, and those with a gap of over 6 eV were about 1.2 eV off. The work and the dipole are unchecked. About a fifth of the library was added after this comparison: most of its magnets, ordered alloys and semimetals, every crystal of over 24 atoms, and those with Pr, Nd or a noble gas.", "properties": {"valence offset": {"bar": "missed, with a mean error in a change of 0.92 eV, against a bar of 0.35 and 1.76 for predicting no change", "least_change_taken_as_resolved": "0.95 eV"}, "conduction offset": {"bar": "missed, with a mean error in a change of 0.70 eV, against a bar of 0.35 and 1.42 for predicting no change", "least_change_taken_as_resolved": "0.95 eV"}}}, "known_limit": "Our DFT code often warns that a k-mesh, which is shifted off Γ, lacks the crystal's symmetry. For 107 bulk crystals with that warning, the HSE06 gaps were within 0.1 eV of VASP's. Its effect on the slabs is untested.", "warnings": ["Under this face, AlInN₂'s ordered cell has planes with unlike shares of In and Al, where a random alloy's are alike. So its bare levels and the values belong to this ordering and ending, and needn't be the alloy's.", "AlInN₂ is a small ordered cell, which stands for a crystal whose mixed atoms are usually disordered. Its gap and band edges may differ from a random one's by a few tenths of an eV.", "Nothing tests how far the two crystals would react in time, or whether this interface could be grown. Other faces, endings or oxygen contents can give very different values."], "caution": "Some of these results are doubtful; see the notes after them.", "substrate": {"formula": "AlInN2", "space_group": "Pmc2_1", "lattice_lengths_A": [3.288, 5.762, 5.368], "face": "(100)", "cells_in_the_ending": 1, "outer_planes_before_relaxing": "In₂N₂, Al₂N₂ at 1.6 Å", "on_the_relaxed_bare_face": "each element's outermost atom lies at a depth of 0.0 Å for N, 0.0 Å for In and 1.6 Å for Al", "hse06_gap_eV": 2.51, "r2scan_rvv10_gap_without_spin_orbit_coupling_eV": 1.75, "spin_orbit_coupling_included": true, "bare_ionisation_energy_eV": 5.71, "bare_electron_affinity_eV": 3.2}, "film": {"formula": "ZnSe", "space_group": "F-43m", "lattice_lengths_A": [5.645, 5.645, 5.645], "face": "(100)", "cells_in_the_ending": 2, "outer_planes_before_relaxing": "Zn, Se₂ at 1.4 Å, Zn₂ at 2.8 Å", "on_the_relaxed_bare_face": "each element's outermost atom lies at a depth of 0.0 Å for Zn and 0.1 Å for Se", "note": "The lattice lengths are the unstrained crystal's, and the bare levels the strained film's.", "hse06_gap_eV": 2.34, "r2scan_rvv10_gap_without_spin_orbit_coupling_eV": 1.87, "spin_orbit_coupling_included": true, "bare_ionisation_energy_eV": 5.81, "bare_electron_affinity_eV": 3.47}, "fit": "2 cells of ZnSe(100) on 1 of AlInN₂(100), with [001] along [001], in 30.9 Å² and 76 atoms; the film is strained by +2.1% and −4.9% in the plane and +1.8% along its normal", "values": {"valence_offset_eV": 0.02, "conduction_offset_eV": -0.16, "work_of_separation_J_per_m2": 1.6, "shortest_distance_across_A": 1.92, "interface_dipole_eV": 0.11, "alignment": "between types I and II, as the two valence edges are nearly level"}, "standard_errors": {}, "definitions": {"valence_offset_eV": "The film's valence edge less the substrate's.", "conduction_offset_eV": "The film's conduction edge less the substrate's.", "work_of_separation_J_per_m2": "The energy to part the interface into two relaxed slabs, with the film still strained.", "shortest_distance_across_A": "The shortest distance between an atom of the substrate and one of the film.", "interface_dipole_eV": "How far joining raises the film's levels against the substrate's, from where a common vacuum level puts them."}, "search": ["the learned potential PET-MAD, with D3's dispersion, relaxed 32 placings of 4 pairs of endings, and has a work of separation of 1.56 J/m² for this one", "AlInN₂ ends, before relaxing and in one cell of its face, in In₂N₂, Al₂N₂ at 1.6 Å", "ZnSe(100) is made neutral by a partly filled outer plane, and ends, before relaxing and in 2 cells of its face, in Zn, Se₂ at 1.4 Å, Zn₂ at 2.8 Å", "AlInN₂'s indices are on its ordered cell's axes, and its (100) is the (11-20) face of its parent wurtzite"], "other_endings": ["in the same DFT with AlInN₂ ending in Al₂N₂, In₂N₂ at 1.6 Å, which ranks 0.21 J/m² behind: valence offset +0.38 eV, conduction offset +0.21 eV, dipole −0.61 eV and work of separation 1.39 J/m², with a bare ionisation energy of 6.79 eV for AlInN₂ and Zn–N nearest across (its joined cell's furthest atom, of Zn, moved 1.27 Å; less sure, for a rearranged joined cell and a rearranged bare slab)", "in the same DFT with AlInN₂ ending in Al₂N₂, In₂N₂ at 1.6 Å and ZnSe ending in Se, Zn₂ at 1.4 Å, Se₂ at 2.8 Å, which ranks 0.50 J/m² behind: valence offset +1.00 eV, conduction offset +0.83 eV, dipole +1.42 eV and work of separation 1.37 J/m², with a bare ionisation energy of 6.79 eV for AlInN₂, a bare ionisation energy of 7.22 eV for ZnSe and Zn–N nearest across (its joined cell's furthest atom, of Se, moved 0.68 Å)"], "bonding": "shortest distance across 1.92 Å (Zn–N, the film's atom first); contacts within 1.17 times their covalent radii and 0.7 Å of both atoms' shortest: Zn–N 3.2 per nm² at 1.92 Å, Se–In 6.5 per nm² at 2.71–2.75 Å", "structure": {"cell_A": [[5.368, 0.0, 0.0], [0.0, 5.762, 0.0], [0.0, 0.0, 51.2]], "symbols": "Al Al N N In In N N Al Al N N In In N N Al Al N N In In N N Al Al N N In In N N Al Al N N In In N N Al Al N N In In N N Zn Se Se Zn Zn Se Se Zn Zn Se Se Zn Zn Se Se Zn Zn Se Se Zn Zn Se Se Zn Zn Se Se Zn", "substrate_atoms": 48, "positions_from_the_learned_potential_A": [[2.76, 3.59, 6.88], [0.07, 2.18, 6.88], [4.51, 3.67, 6.57], [1.82, 2.1, 6.57], [5.34, 4.79, 8.15], [2.66, 0.98, 8.15], [2.15, 4.67, 8.28], [4.83, 1.09, 8.28], [2.7, 3.79, 9.91], [0.02, 1.97, 9.91], [4.59, 3.68, 9.86], [1.9, 2.08, 9.86], [0.0, 4.75, 11.52], [2.69, 1.01, 11.52], [2.19, 4.67, 11.52], [4.87, 1.09, 11.52], [2.7, 3.81, 13.17], [0.01, 1.96, 13.17], [4.57, 3.65, 13.17], [1.89, 2.11, 13.17], [0.0, 4.75, 14.81], [2.69, 1.01, 14.81], [2.19, 4.67, 14.81], [4.87, 1.09, 14.81], [2.7, 3.81, 16.46], [0.01, 1.96, 16.46], [4.57, 3.65, 16.46], [1.89, 2.11, 16.46], [0.0, 4.75, 18.1], [2.69, 1.01, 18.1], [2.19, 4.67, 18.1], [4.87, 1.09, 18.1], [2.7, 3.81, 19.74], [0.01, 1.96, 19.74], [4.57, 3.65, 19.74], [1.89, 2.11, 19.74], [5.36, 4.77, 21.38], [2.66, 1.01, 21.4], [2.17, 4.67, 21.34], [4.85, 1.11, 21.39], [2.65, 3.83, 23.01], [5.36, 2.0, 23.01], [4.54, 3.7, 23.06], [1.87, 2.12, 23.07], [0.02, 4.85, 24.64], [2.68, 0.95, 24.67], [2.08, 4.74, 24.48], [4.8, 1.17, 24.63], [3.31, 2.63, 44.63], [4.86, 4.25, 44.5], [1.77, 1.02, 44.49], [3.31, 5.51, 43.02], [0.63, 2.63, 42.99], [4.64, 1.19, 41.56], [1.99, 4.07, 41.56], [3.32, 2.63, 40.12], [0.64, 5.52, 40.12], [4.66, 4.07, 38.68], [1.98, 1.19, 38.68], [3.32, 5.52, 37.25], [0.64, 2.63, 37.25], [4.66, 1.19, 35.81], [1.98, 4.07, 35.81], [3.32, 2.63, 34.37], [0.64, 5.52, 34.37], [4.66, 4.07, 32.93], [1.98, 1.19, 32.93], [3.35, 5.55, 31.51], [0.62, 2.61, 31.51], [4.69, 1.18, 30.01], [1.98, 4.09, 30.13], [3.26, 2.66, 28.69], [0.65, 5.38, 28.59], [4.51, 4.15, 27.15], [1.96, 1.22, 27.27], [0.01, 2.12, 26.19]], "relaxed_positions_A": [[2.76, 3.59, 6.88], [0.07, 2.18, 6.88], [4.51, 3.67, 6.57], [1.82, 2.1, 6.57], [5.34, 4.79, 8.15], [2.66, 0.98, 8.15], [2.15, 4.67, 8.28], [4.83, 1.09, 8.28], [2.7, 3.79, 9.91], [0.02, 1.97, 9.91], [4.59, 3.68, 9.86], [1.9, 2.08, 9.86], [0.0, 4.75, 11.52], [2.69, 1.01, 11.52], [2.19, 4.67, 11.52], [4.87, 1.09, 11.52], [2.7, 3.81, 13.17], [0.01, 1.96, 13.17], [4.57, 3.65, 13.17], [1.89, 2.11, 13.17], [0.0, 4.75, 14.81], [2.69, 1.01, 14.81], [2.19, 4.67, 14.81], [4.87, 1.09, 14.81], [2.7, 3.81, 16.46], [0.01, 1.96, 16.46], [4.57, 3.65, 16.46], [1.89, 2.11, 16.46], [0.0, 4.75, 18.1], [2.69, 1.01, 18.1], [2.19, 4.67, 18.1], [4.87, 1.09, 18.1], [2.7, 3.81, 19.74], [0.01, 1.96, 19.74], [4.57, 3.65, 19.74], [1.89, 2.11, 19.74], [5.36, 4.76, 21.39], [2.66, 1.02, 21.41], [2.17, 4.68, 21.34], [4.85, 1.11, 21.39], [2.65, 3.84, 23.01], [5.36, 2.01, 23.01], [4.54, 3.7, 23.06], [1.87, 2.12, 23.08], [0.02, 4.85, 24.65], [2.68, 0.96, 24.69], [2.08, 4.75, 24.49], [4.8, 1.16, 24.63], [3.32, 2.64, 44.65], [4.86, 4.25, 44.52], [1.78, 1.02, 44.51], [3.32, 5.52, 43.04], [0.63, 2.64, 43.01], [4.64, 1.2, 41.58], [1.99, 4.07, 41.58], [3.32, 2.64, 40.14], [0.64, 5.52, 40.14], [4.66, 4.08, 38.7], [1.98, 1.2, 38.7], [3.32, 5.52, 37.27], [0.64, 2.64, 37.27], [4.66, 1.2, 35.83], [1.98, 4.08, 35.83], [3.32, 2.64, 34.39], [0.64, 5.52, 34.39], [4.66, 4.08, 32.95], [1.98, 1.2, 32.95], [3.35, 5.56, 31.52], [0.61, 2.61, 31.52], [4.69, 1.17, 30.03], [1.97, 4.09, 30.14], [3.26, 2.66, 28.71], [0.65, 5.37, 28.58], [4.49, 4.14, 27.16], [1.96, 1.23, 27.28], [0.02, 2.12, 26.19]], "largest_force_eV_per_A": 0.013}, "notes_on_the_results": {"warnings": ["ZnSe's bare levels, and so the dipole, are those of its partly filled plane, and may be far from a real surface's. So may the line-up, where the crystals hardly bond.", "Alone, the slab of ZnSe has rearranged, moving an atom of Zn by 1.2 Å. Its bare levels are that slab's, and the work is measured against it."]}, "run_times": ["structure search with the learned potential PET-MAD and D3 (76 atoms): 199 s on 16 vCPUs (AMD EPYC).", "r²SCAN+rVV10 potentials and edges of a bulk crystal in our DFT code, 2 runs (2 to 8 atoms): 5 s each on 16 vCPUs (AMD EPYC, Intel Xeon).", "HSE06 band edges of a bulk crystal in our DFT code, 2 runs (2 to 8 atoms): 6 to 9 s each on 16 vCPUs (AMD EPYC).", "r²SCAN+rVV10 relaxation of a slab in our DFT code, 7 runs (28 to 76 atoms): 23 to 177 s each on 16 vCPUs (AMD EPYC).", "r²SCAN+rVV10 single point of a slab in our DFT code, 7 runs (28 to 76 atoms): 17 to 80 s each on 16 vCPUs (AMD EPYC)."]}